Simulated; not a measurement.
{"material": "P4₂/nmc ZrO₂(100) on Cmcm InBr(110)", "family": "junctions of semiconductors and insulators", "design": {"substrate": "InBr", "film": "ZrO2 P4_2/nmc", "fit": 1}, "method": "One abrupt interface between two stoichiometric slabs in vacuum, at 0 K, with the film strained to the substrate. Indices are on the axes of each space group's standard setting. Each crystal was relaxed beforehand in r²SCAN+rVV10 in VASP. The learned potential PET-MAD ranked its faces and endings, and with D3 chose the arrangement, and but for magnetic metals and some other magnets set the film's thinning and inner displacements and each slab's far face, which DFT holds as they are. r²SCAN+rVV10 in our DFT code (PAW, 480 eV, dipole correction) relaxed up to 6 Å on each side of the interface, and the same atoms of each slab alone, for up to three pairs of endings. The values are those of the pair with the highest work of separation less the cost of its two cuts, which is the potential's less what the bare slabs gain in DFT. Band edges are those of the unstrained bulk crystals in HSE06, plus any spin–orbit shift from r²SCAN in VASP, lined up by the atoms' potentials in each slab's middle, and followed to the interface along any field there.", "check_against_measurements": {"summary": "The valence offsets were compared with published measurements on 103 pairs, whatever face was measured, and the conduction offsets on 40, many of them derived from measured gaps. They were 0.91 and 0.93 eV off (root mean square). Half of the valence offsets were within 0.38 eV, but 19 missed by over 1 eV, and the worst by 3.9 eV. Sorted afterwards, those with a face that is said to be made neutral by a partly filled plane, or with a warning of a field, did no better than predicting no change, and those with a gap of over 6 eV were about 1.2 eV off. The work and the dipole are unchecked. About a fifth of the library was added after this comparison: most of its magnets, ordered alloys and semimetals, every crystal of over 24 atoms, and those with Pr, Nd or a noble gas.", "properties": {"valence offset": {"bar": "missed, with a mean error in a change of 0.92 eV, against a bar of 0.35 and 1.76 for predicting no change", "least_change_taken_as_resolved": "0.95 eV"}, "conduction offset": {"bar": "missed, with a mean error in a change of 0.70 eV, against a bar of 0.35 and 1.42 for predicting no change", "least_change_taken_as_resolved": "0.95 eV"}}}, "known_limit": "Our DFT code often warns that a k-mesh, which is shifted off Γ, lacks the crystal's symmetry. For 107 bulk crystals with that warning, the HSE06 gaps were within 0.1 eV of VASP's. Its effect on the slabs is untested.", "warnings": ["Nothing tests how far the two crystals would react in time, or whether this interface could be grown. Other faces, endings or oxygen contents can give very different values."], "caution": "Some of these results are doubtful; see the notes after them.", "substrate": {"formula": "InBr", "space_group": "Cmcm", "lattice_lengths_A": [4.499, 12.216, 4.54], "face": "(110)", "cells_in_the_ending": 1, "outer_planes_before_relaxing": "In, Br at 1.0 Å, Br at 2.3 Å", "on_the_relaxed_bare_face": "each element's outermost atom lies at a depth of 0.0 Å for In and 0.8 Å for Br", "hse06_gap_eV": 1.31, "r2scan_rvv10_gap_without_spin_orbit_coupling_eV": 1.1, "spin_orbit_coupling_included": true, "bare_ionisation_energy_eV": 4.66, "bare_electron_affinity_eV": 3.35}, "film": {"formula": "ZrO2", "space_group": "P4_2/nmc", "lattice_lengths_A": [3.596, 3.596, 5.201], "face": "(100)", "cells_in_the_ending": 1, "outer_planes_before_relaxing": "ZrO₂, ZrO₂ at 1.8 Å", "on_the_relaxed_bare_face": "each element's outermost atom lies at a depth of 0.0 Å for O and 0.3 Å for Zr", "note": "The lattice lengths are the unstrained crystal's, and the bare levels the strained film's.", "hse06_gap_eV": 5.69, "r2scan_rvv10_gap_without_spin_orbit_coupling_eV": 4.58, "spin_orbit_coupling_included": true, "bare_ionisation_energy_eV": 6.99, "bare_electron_affinity_eV": 1.3}, "fit": "3 cells of ZrO₂(100) on 2 of InBr(110), with [011] along [1-10], in 59.1 Å² and 147 atoms; the film is strained by +3.8% and +1.5% in the plane and −2.1% along its normal", "values": {"valence_offset_eV": -2.97, "conduction_offset_eV": 1.41, "work_of_separation_J_per_m2": 0.96, "shortest_distance_across_A": 2.21, "interface_dipole_eV": -0.64, "alignment": "straddling (type I), with the lower conduction edge in InBr and the higher valence edge in InBr"}, "standard_errors": {}, "definitions": {"valence_offset_eV": "The film's valence edge less the substrate's.", "conduction_offset_eV": "The film's conduction edge less the substrate's.", "work_of_separation_J_per_m2": "The energy to part the interface into two relaxed slabs, with the film still strained.", "shortest_distance_across_A": "The shortest distance between an atom of the substrate and one of the film.", "interface_dipole_eV": "How far joining raises the film's levels against the substrate's, from where a common vacuum level puts them."}, "search": ["the learned potential PET-MAD, with D3's dispersion, relaxed 32 placings of 2 pairs of endings, and has a work of separation of 0.97 J/m² for this one", "InBr ends, before relaxing and in one cell of its face, in In, Br at 1.0 Å, Br at 2.3 Å", "ZrO₂ ends, before relaxing and in one cell of its face, in ZrO₂, ZrO₂ at 1.8 Å"], "other_endings": ["in the same DFT with InBr ending in Br, In at 1.0 Å, In at 1.9 Å, Br at 2.9 Å, which ranks 0.14 J/m² behind: valence offset −3.66 eV, conduction offset +0.73 eV, dipole −1.90 eV and work of separation 0.84 J/m², with a bare ionisation energy of 5.24 eV for InBr and O–In nearest across (its joined cell's furthest atom, of In, moved 2.61 Å; less sure, for a rearranged joined cell)"], "bonding": "shortest distance across 2.21 Å (O–In, the film's atom first); contacts within 1.17 times their covalent radii and 0.7 Å of both atoms' shortest: O–In 5.1 per nm² at 2.21–2.39 Å, Zr–Br 5.1 per nm² at 2.77–2.88 Å", "structure": {"cell_A": [[0.0, 6.509, 0.0], [-9.08, 0.0, 0.0], [0.0, 0.0, 57.6]], "symbols": "In Br Br In In Br Br In In Br Br In In Br Br In In Br Br In In Br Br In In Br Br In In Br Br In In Br Br In In Br Br In In Br Br In In Br Br In Zr O O Zr O O Zr O O Zr O O Zr O O Zr O O Zr O O Zr O O Zr O O Zr O O Zr O O Zr O O Zr O O Zr O O Zr O O Zr O O Zr O O Zr O O Zr O O Zr O O Zr O O Zr O O Zr O O Zr O O Zr O O Zr O O Zr O O Zr O O Zr O O Zr O O Zr O O Zr O O Zr O O", "substrate_atoms": 48, "positions_from_the_learned_potential_A": [[-1.14, 2.46, 6.93], [-1.14, 6.16, 7.8], [-3.41, 2.76, 8.99], [-3.39, 6.32, 9.93], [-1.13, 4.05, 11.17], [-1.14, 1.26, 12.08], [-3.4, 4.28, 13.36], [-3.4, 1.48, 14.39], [-1.14, 5.61, 15.27], [-1.14, 2.81, 16.3], [-3.4, 5.83, 17.58], [-3.4, 3.03, 18.61], [-1.14, 0.66, 19.49], [-1.14, 4.37, 20.52], [-3.4, 0.88, 21.8], [-3.4, 4.59, 22.84], [-1.14, 2.21, 23.71], [-1.14, 5.92, 24.74], [-2.44, 2.6, 26.62], [-2.74, 6.48, 27.99], [-0.49, 3.89, 28.76], [-9.08, 1.2, 30.3], [-3.13, 3.46, 30.41], [-3.5, 0.12, 31.0], [-5.68, 2.46, 6.93], [-5.68, 6.16, 7.8], [-7.95, 2.76, 8.99], [-7.93, 6.32, 9.93], [-5.67, 4.05, 11.17], [-5.67, 1.26, 12.08], [-7.94, 4.28, 13.36], [-7.94, 1.48, 14.39], [-5.67, 5.61, 15.27], [-5.67, 2.81, 16.3], [-7.94, 5.83, 17.58], [-7.94, 3.03, 18.61], [-5.67, 0.66, 19.49], [-5.67, 4.37, 20.52], [-7.94, 0.88, 21.8], [-7.94, 4.59, 22.84], [-5.67, 2.21, 23.71], [-5.67, 5.92, 24.74], [-7.9, 2.71, 25.91], [-7.91, 6.39, 26.92], [-4.96, 3.98, 27.57], [-5.43, 1.16, 27.99], [-6.75, 4.63, 30.44], [-6.11, 1.83, 31.18], [-6.57, 5.1, 50.36], [-8.72, 5.33, 50.67], [-7.39, 0.89, 50.66], [-0.52, 4.1, 49.14], [-7.4, 3.95, 48.9], [-5.93, 6.21, 48.84], [-6.3, 5.38, 46.96], [-8.37, 5.77, 46.94], [-6.98, 1.5, 47.12], [-0.29, 4.46, 45.31], [-7.27, 4.17, 45.31], [-5.74, 6.35, 45.31], [-6.33, 5.47, 43.55], [-8.43, 5.76, 43.55], [-6.92, 1.41, 43.55], [-0.29, 4.46, 41.79], [-7.27, 4.17, 41.79], [-5.74, 6.35, 41.79], [-6.33, 5.47, 40.03], [-8.43, 5.76, 40.03], [-6.92, 1.41, 40.03], [-0.29, 4.46, 38.27], [-7.27, 4.17, 38.27], [-5.74, 6.35, 38.27], [-6.28, 5.42, 36.57], [-8.37, 5.72, 36.52], [-6.92, 1.41, 36.52], [-0.28, 4.33, 34.6], [-7.24, 4.04, 34.71], [-5.9, 6.36, 34.71], [-6.36, 5.15, 33.16], [-8.41, 5.68, 33.13], [-7.29, 1.53, 32.98], [-0.52, 0.76, 50.36], [-2.66, 0.99, 50.67], [-1.34, 3.06, 50.66], [-3.55, 6.27, 49.14], [-1.35, 6.12, 48.9], [-8.95, 1.87, 48.84], [-0.25, 1.04, 46.96], [-2.31, 1.43, 46.94], [-0.93, 3.67, 47.12], [-3.32, 0.12, 45.31], [-1.22, 6.34, 45.31], [-8.77, 2.01, 45.31], [-0.28, 1.13, 43.55], [-2.37, 1.42, 43.55], [-0.87, 3.58, 43.55], [-3.32, 0.12, 41.79], [-1.22, 6.34, 41.79], [-8.77, 2.01, 41.79], [-0.28, 1.13, 40.03], [-2.37, 1.42, 40.03], [-0.87, 3.58, 40.03], [-3.32, 0.12, 38.27], [-1.22, 6.34, 38.27], [-8.77, 2.01, 38.27], [-0.25, 1.02, 36.6], [-2.31, 1.42, 36.59], [-1.0, 3.74, 36.47], [-3.36, 6.41, 34.59], [-1.25, 6.27, 34.7], [-8.87, 2.0, 34.88], [-0.28, 1.04, 33.19], [-2.45, 1.14, 32.87], [-1.11, 3.31, 33.08], [-3.55, 2.93, 50.36], [-5.69, 3.16, 50.67], [-4.37, 5.23, 50.66], [-6.58, 1.93, 49.14], [-4.38, 1.78, 48.9], [-2.9, 4.04, 48.84], [-3.28, 3.21, 46.96], [-5.34, 3.6, 46.94], [-3.95, 5.84, 47.12], [-6.34, 2.29, 45.31], [-4.25, 2.0, 45.31], [-2.71, 4.18, 45.31], [-3.31, 3.3, 43.55], [-5.4, 3.59, 43.55], [-3.9, 5.75, 43.55], [-6.34, 2.29, 41.79], [-4.25, 2.0, 41.79], [-2.71, 4.18, 41.79], [-3.31, 3.3, 40.03], [-5.4, 3.59, 40.03], [-3.9, 5.75, 40.03], [-6.34, 2.29, 38.27], [-4.25, 2.0, 38.27], [-2.71, 4.18, 38.27], [-3.24, 3.23, 36.57], [-5.36, 3.56, 36.48], [-3.98, 5.86, 36.48], [-6.31, 2.12, 34.69], [-4.16, 1.86, 34.71], [-2.93, 4.22, 34.74], [-3.23, 3.05, 33.14], [-5.36, 3.34, 33.06], [-4.25, 5.67, 32.87]], "relaxed_positions_A": [[-1.14, 2.46, 6.93], [-1.14, 6.16, 7.8], [-3.41, 2.76, 8.99], [-3.39, 6.32, 9.93], [-1.13, 4.05, 11.17], [-1.14, 1.26, 12.08], [-3.4, 4.28, 13.36], [-3.4, 1.48, 14.39], [-1.14, 5.61, 15.27], [-1.14, 2.81, 16.3], [-3.4, 5.83, 17.58], [-3.4, 3.03, 18.61], [-1.14, 0.66, 19.49], [-1.14, 4.37, 20.52], [-3.4, 0.88, 21.8], [-3.4, 4.59, 22.84], [-1.14, 2.21, 23.71], [-1.14, 5.92, 24.74], [-2.5, 2.6, 26.6], [-2.81, 6.46, 27.93], [-0.53, 3.91, 28.67], [-9.12, 1.18, 30.34], [-3.15, 3.46, 30.42], [-3.52, 0.12, 30.98], [-5.68, 2.46, 6.93], [-5.68, 6.16, 7.8], [-7.95, 2.76, 8.99], [-7.93, 6.32, 9.93], [-5.67, 4.05, 11.17], [-5.67, 1.26, 12.08], [-7.94, 4.28, 13.36], [-7.94, 1.48, 14.39], [-5.67, 5.61, 15.27], [-5.67, 2.81, 16.3], [-7.94, 5.83, 17.58], [-7.94, 3.03, 18.61], [-5.67, 0.66, 19.49], [-5.67, 4.37, 20.52], [-7.94, 0.88, 21.8], [-7.94, 4.59, 22.84], [-5.67, 2.21, 23.71], [-5.67, 5.92, 24.74], [-7.94, 2.64, 25.93], [-7.92, 6.32, 26.87], [-5.02, 3.99, 27.54], [-5.46, 1.14, 28.02], [-6.8, 4.64, 30.47], [-6.16, 1.81, 31.11], [-6.57, 5.1, 50.37], [-8.71, 5.32, 50.68], [-7.39, 0.89, 50.67], [-0.52, 4.1, 49.16], [-7.4, 3.94, 48.91], [-5.93, 6.2, 48.85], [-6.3, 5.37, 46.97], [-8.36, 5.77, 46.95], [-6.98, 1.5, 47.13], [-0.29, 4.46, 45.32], [-7.27, 4.17, 45.32], [-5.74, 6.34, 45.32], [-6.33, 5.47, 43.56], [-8.42, 5.75, 43.56], [-6.92, 1.41, 43.56], [-0.29, 4.46, 41.8], [-7.27, 4.17, 41.8], [-5.74, 6.34, 41.8], [-6.33, 5.47, 40.04], [-8.42, 5.75, 40.04], [-6.92, 1.41, 40.04], [-0.29, 4.46, 38.28], [-7.27, 4.17, 38.28], [-5.74, 6.34, 38.28], [-6.29, 5.43, 36.57], [-8.38, 5.73, 36.55], [-6.9, 1.4, 36.54], [-0.3, 4.34, 34.61], [-7.25, 4.05, 34.74], [-5.86, 6.35, 34.72], [-6.37, 5.15, 33.16], [-8.44, 5.66, 33.16], [-7.28, 1.47, 32.98], [-0.52, 0.76, 50.37], [-2.66, 0.98, 50.68], [-1.34, 3.06, 50.67], [-3.55, 6.27, 49.16], [-1.35, 6.11, 48.91], [-8.95, 1.87, 48.85], [-0.25, 1.03, 46.97], [-2.31, 1.43, 46.95], [-0.93, 3.67, 47.13], [-3.31, 0.12, 45.32], [-1.22, 6.34, 45.32], [-8.76, 2.0, 45.32], [-0.28, 1.13, 43.56], [-2.37, 1.41, 43.56], [-0.87, 3.58, 43.56], [-3.31, 0.12, 41.8], [-1.22, 6.34, 41.8], [-8.76, 2.0, 41.8], [-0.28, 1.13, 40.04], [-2.37, 1.41, 40.04], [-0.87, 3.58, 40.04], [-3.31, 0.12, 38.28], [-1.22, 6.34, 38.28], [-8.76, 2.0, 38.28], [-0.27, 1.03, 36.6], [-2.31, 1.44, 36.64], [-0.97, 3.72, 36.49], [-3.39, 6.41, 34.57], [-1.26, 6.29, 34.74], [-8.82, 1.99, 34.88], [-0.28, 1.02, 33.2], [-2.47, 1.12, 32.88], [-1.11, 3.27, 33.11], [-3.55, 2.93, 50.37], [-5.69, 3.15, 50.68], [-4.37, 5.23, 50.67], [-6.58, 1.93, 49.16], [-4.38, 1.77, 48.91], [-2.9, 4.04, 48.85], [-3.27, 3.2, 46.97], [-5.34, 3.6, 46.95], [-3.95, 5.84, 47.13], [-6.34, 2.29, 45.32], [-4.25, 2.0, 45.32], [-2.71, 4.17, 45.32], [-3.3, 3.3, 43.56], [-5.4, 3.58, 43.56], [-3.9, 5.75, 43.56], [-6.34, 2.29, 41.8], [-4.25, 2.0, 41.8], [-2.71, 4.17, 41.8], [-3.3, 3.3, 40.04], [-5.4, 3.58, 40.04], [-3.9, 5.75, 40.04], [-6.34, 2.29, 38.28], [-4.25, 2.0, 38.28], [-2.71, 4.17, 38.28], [-3.26, 3.24, 36.57], [-5.36, 3.57, 36.52], [-3.97, 5.85, 36.49], [-6.34, 2.12, 34.68], [-4.16, 1.87, 34.74], [-2.91, 4.22, 34.74], [-3.24, 3.04, 33.16], [-5.39, 3.34, 33.1], [-4.25, 5.63, 32.87]], "largest_force_eV_per_A": 0.045}, "notes_on_the_results": {"warnings": ["The joined cell has rearranged, moving an atom of In in InBr by 1.9 Å, and another search could end elsewhere."]}, "run_times": ["structure search with the learned potential PET-MAD and D3 (147 atoms): 477 s on 16 vCPUs (AMD EPYC).", "r²SCAN+rVV10 potentials and edges of a bulk crystal in our DFT code, 2 runs (4 to 6 atoms): 4 to 7 s each on 16 vCPUs (AMD EPYC).", "HSE06 band edges of a bulk crystal in our DFT code, 2 runs (4 to 6 atoms): 6 to 8 s each on 16 vCPUs (AMD EPYC).", "r²SCAN+rVV10 relaxation of a slab in our DFT code, 5 runs (48 to 147 atoms): 50 to 573 s each on 16 vCPUs (Intel Xeon).", "r²SCAN+rVV10 single point of a slab in our DFT code, 5 runs (48 to 147 atoms): 41 to 309 s each on 16 vCPUs (Intel Xeon)."]}